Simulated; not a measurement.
{"series": "Adsorption of TiCl4 on NHx-ended nitrides", "what_changes": "the nitride", "about": "These values are gathered from the members' own records, and the series may have further members that aren't given here. A pair of members is compared in the methods that have both. The methods disagree on it if two put it in opposite orders, each by more than any stated margin, and it's otherwise too close to tell if one is within that margin. Signs are counted likewise. A percentage is null where the mean size is within the margin. Agreement between methods doesn't show that they're right.", "quantities": [{"quantity": "adsorption energy, in eV", "methods_and_checks": ["Plane-wave PAW DFT, with one adsorbate in a periodic slab's cell. A learned potential proposed the poses, r²SCAN+rVV10 relaxed the best, and the other functionals took its lowest structure, which they relaxed again on metals and left as it was elsewhere, so another form may be lower in them. Each value is for the lowest structure found in which the adsorbate stays whole, counted from the clean slab and the free adsorbate, and is negative for binding. A member that reacted in every start, or in effect in its lowest structure, is missing. Reactions weren't searched for and no barrier was calculated, so a member with no remark on a lower product may be only metastable too. Members can also differ in their cell, as each one's coverage shows, and unlike surfaces in their slab's thickness and in how fully they're ended."], "members": [{"member": "AlN(0001), with NH₂ on three in four of the top Al atoms and NH₃ on the rest", "note": "1.0 per nm²; Ti bonded to the surface's N at 2.13 Å, hydrogen-bonded; its class is unchecked against measurements", "r²SCAN+rVV10": -0.65, "rev-vdW-DF2": -0.39, "RPBE-D3": -0.61, "HSE06-D3": -0.92, "ωB97M-V": -0.73}, {"member": "TiN(111), with a full layer of NH in the places of the next N", "note": "1.1 per nm²; hydrogen-bonded; its class is unchecked against measurements", "r²SCAN+rVV10": -1.14, "rev-vdW-DF2": -0.91, "vdW-DF2": -1.0}, {"member": "GaN(0001), with NH₂ on three in four of the top Ga atoms and NH₃ on the rest", "note": "1.0 per nm²; Ti bonded to the surface's N at 2.21 Å, hydrogen-bonded; its class is unchecked against measurements", "r²SCAN+rVV10": -0.63, "rev-vdW-DF2": -0.36, "RPBE-D3": -0.52, "HSE06-D3": -0.89, "ωB97M-V": -0.66}, {"member": "θ-TaN(0001), with a full layer of NH in the places of the next N", "note": "1.1 per nm²; hydrogen-bonded; counted from a magnetic state of the clean slab, 0.07 eV below its first in r²SCAN+rVV10; its class is unchecked against measurements", "r²SCAN+rVV10": -0.92, "rev-vdW-DF2": -0.76, "vdW-DF2": -0.83}], "agreement": {"margin": 0.05, "all methods": {"on_each_member's_sign": {"agree": 4, "disagree": 0}, "on_each_pair's_order": {"agree": 5, "disagree": 0, "too_close_to_tell": 1}}, "rev-vdW-DF2 against r²SCAN+rVV10": {"on_each_member's_sign": {"agree": 4, "disagree": 0}, "on_each_pair's_order": {"agree": 5, "disagree": 0, "too_close_to_tell": 1}, "mean_difference": 0.23, "mean_absolute_difference_as_percent_of_the_mean_size": 27.5, "mean_absolute_difference_in_changes_between_members_as_percent_of_their_mean_size": 20.0}, "RPBE-D3 against r²SCAN+rVV10": {"on_each_member's_sign": {"agree": 2, "disagree": 0}, "on_each_pair's_order": {"agree": 0, "disagree": 0, "too_close_to_tell": 1}, "mean_difference": 0.075, "mean_absolute_difference_as_percent_of_the_mean_size": 11.7, "mean_absolute_difference_in_changes_between_members_as_percent_of_their_mean_size": null}, "HSE06-D3 against r²SCAN+rVV10": {"on_each_member's_sign": {"agree": 2, "disagree": 0}, "on_each_pair's_order": {"agree": 0, "disagree": 0, "too_close_to_tell": 1}, "mean_difference": -0.265, "mean_absolute_difference_as_percent_of_the_mean_size": 41.4, "mean_absolute_difference_in_changes_between_members_as_percent_of_their_mean_size": null}, "ωB97M-V against r²SCAN+rVV10": {"on_each_member's_sign": {"agree": 2, "disagree": 0}, "on_each_pair's_order": {"agree": 0, "disagree": 0, "too_close_to_tell": 1}, "mean_difference": -0.055, "mean_absolute_difference_as_percent_of_the_mean_size": 8.6, "mean_absolute_difference_in_changes_between_members_as_percent_of_their_mean_size": null}, "vdW-DF2 against r²SCAN+rVV10": {"on_each_member's_sign": {"agree": 2, "disagree": 0}, "on_each_pair's_order": {"agree": 1, "disagree": 0}, "mean_difference": 0.115, "mean_absolute_difference_as_percent_of_the_mean_size": 11.2, "mean_absolute_difference_in_changes_between_members_as_percent_of_their_mean_size": 22.7}}}]}